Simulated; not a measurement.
{"formula": "VSe2", "space_group": "C2/m", "property": "plasma frequency and Fermi velocity", "method": {"name": "r²SCAN+rVV10", "program": "The DFT code and BoltzTraP2 26.3.1", "known_error": "In our tests on 28 metals, its plasma frequencies missed the measured ones by 13% in the median and were mostly too high, most of all in the magnets Fe and FeSn, at 1.7 and 2.6 times the measured."}, "notes": ["BoltzTraP2 interpolated the bands from 2393 irreducible k-points. The sums over the Fermi surface are at 300 K, without spin–orbit coupling. The plasma frequency is Drude's, unscreened. All electrons are taken to have one mean free path λ, which isn't calculated. Correlations that make electrons heavier are left out.", "These are the figures of the magnetic order that is given, and can change much with that order.", "The remaining notes are on the crystal's structure and ground state.", "Without a U, r²SCAN+rVV10 can turn an insulating sulfide or selenide with moments into a metal, as r²SCAN did GaV₄S₈ in our tests, though most such metals had no gap in HSE06 either.", "r²SCAN+rVV10 can give a metal moments that are too large, or that the real one lacks, and can choose the wrong order."], "values": {"plasma_frequency_eV": 2.11, "rms_fermi_velocity_1e5_m_per_s": 2.81, "resistivity_times_mean_free_path_1e-16_ohm_m2": 38.4, "lowest_plasma_frequency_eV": 0.77, "highest_plasma_frequency_eV": 2.65, "resistivity_times_mean_free_path_along_best_axis_1e-16_ohm_m2": 24.7, "resistivity_times_mean_free_path_along_worst_axis_1e-16_ohm_m2": 144, "spin_polarisation_of_current_percent": -12}, "structure": {"cell": {"a": 5.83, "b": 3.465, "c": 6.11, "beta": 90.21}, "sites": [["V", "2a", 0, 0, 0], ["Se", "4i", 0.3327, 0, 0.7496]], "relaxed_in": "r²SCAN+rVV10", "starting_structure": "a guess, made by putting other elements into a known structure and scaling its cell"}, "ground_state": {"method": "r²SCAN+rVV10", "program": "dft", "energy_above_hull_meV_per_atom": 10, "magnetic_order": "ferromagnetic"}, "notes_on_the_results": {"notes": ["The plasma frequency is 2.65 eV along b, 2.39 at 2° from the normal to the bc plane and 0.77 at 2° from c, with a root mean square of 2.11.", "The resistivity times λ is 24.7 × 10⁻¹⁶ Ω m² along b, 32.5 at 5° from the normal to the bc plane and 144 at 5° from c, with a harmonic mean of 38.4.", "The mean plasma frequency is 1.40 eV for the majority spin and 1.58 eV for the minority spin, which add in squares. In these sums the two spins have 0.40 and 0.04 states per eV and atom, with root-mean-square velocities of 1.97 and 6.62 × 10⁵ m/s. With one relaxation time, the current's spin polarisation is 12%, in favour of the minority spin.", "The remaining notes are on the crystal's structure and ground state.", "The crystal's relaxation began in space group C2/m with 9 atoms in the primitive cell, and ended within 0.03 Å of a smaller cell in that group."]}, "run_times": {"this_property": ["r²SCAN+rVV10 single point with band energies, 6 runs (3 atoms, 3,456 k-points, spin-polarised): from 17 s (bands at 326 k-points) to 36 s (bands at 1,196 k-points) on 16 vCPUs, summing to 2.3 min.", "BoltzTraP2, band interpolation and Boltzmann transport, 3 runs (3 atoms, 8 bands): from 7 s (326 irreducible k-points) to 27 s (2,393 irreducible k-points) on 4 vCPUs (AMD EPYC), summing to 42 s.", "Together these used 40 vCPU-minutes."]}}